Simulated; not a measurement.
{"series": "The size of W on a site of Ga in crystals with a gap, at the charge +3", "what_changes": "the host", "about": "These values are gathered from the members' own records, and the series may have further members that aren't given here. A pair of members is compared in the methods that have both. The methods disagree on it if two put it in opposite orders, each by more than any stated margin, and it's otherwise too close to tell if one is within that margin. Signs are counted likewise. A percentage is null where the mean size is within the margin. Agreement between methods doesn't show that they're right.", "quantities": [{"quantity": "the relaxation volume with the Fermi level tied to the conduction band's edge, in Å³", "methods_and_checks": ["Plane-wave PAW DFT, from supercells' stresses, with each method on its own lattice. Against measurements, and as a share of their mean size, HSE06 missed the volumes of 12 dopants in Si, Ge, GaAs and diamond by 20% on average, the pressure shifts of 16 levels in Si, Ge, GaAs and InP by 19%, and the traceless dipoles of 6 defects in Si and diamond by 26%, with every clear sign right. Most of those levels' shifts are largely the band's own. No other host was checked, and so no oxide or nitride."], "members": [{"member": "crystalline InGaZnO4 with Ga and Zn ordered", "HSE06": 28.0, "DD-r²SCAN": 26.9, "r²SCAN": 26.5}, {"member": "wurtzite GaN", "HSE06": 26.9, "DD-r²SCAN": 26.4, "r²SCAN": 26.2}, {"member": "β-Ga2O3", "HSE06": 29.1, "DD-r²SCAN": 28.2, "r²SCAN": 27.9}], "agreement": {"margin": 0.7, "all methods": {"on_each_member's_sign": {"agree": 3, "disagree": 0}, "on_each_pair's_order": {"agree": 2, "disagree": 0, "too_close_to_tell": 1}}, "DD-r²SCAN against HSE06": {"on_each_member's_sign": {"agree": 3, "disagree": 0}, "on_each_pair's_order": {"agree": 2, "disagree": 0, "too_close_to_tell": 1}, "mean_difference": -0.833, "mean_absolute_difference_as_percent_of_the_mean_size": 3.0, "mean_absolute_difference_in_changes_between_members_as_percent_of_their_mean_size": 27.3}, "r²SCAN against HSE06": {"on_each_member's_sign": {"agree": 3, "disagree": 0}, "on_each_pair's_order": {"agree": 2, "disagree": 0, "too_close_to_tell": 1}, "mean_difference": -1.13, "mean_absolute_difference_as_percent_of_the_mean_size": 4.0, "mean_absolute_difference_in_changes_between_members_as_percent_of_their_mean_size": 36.4}}}]}